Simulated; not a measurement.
{"subject": "Segregation of Ti to the Σ13 (431)[-111] symmetric tilt boundary of Cu (fcc)", "series": ["Guests at the Σ13 (431)[-111] symmetric tilt boundary of Cu (fcc), in which the guest changes", "Ti at the grain boundaries of Cu (fcc), in which the boundary changes", "Ti at the Σ13 (431)[-111] symmetric tilt boundary of fcc metals, in which the host changes"], "method": "Plane-wave PAW r²SCAN, at a cutoff of 450 eV, with no spin–orbit coupling, zero-point energy or entropy. The periodic cell has 204 sites and one guest for every 0.98 nm² of the boundary, 9.8 Å from its images. Its size is fixed, and its second boundary, whose atoms are held, is 12.2 Å away. The learned potential PET-MAD proposed forms at the boundary from 27 starts. r²SCAN relaxed 7 of those forms, mostly the likeliest to be lowest. The perfect crystal, in a cell of 108 sites, was searched likewise. The starts had the guest both on sites and in holes, and an atom that it replaces goes to the perfect crystal. A guest beside a vacancy wasn't tried, and a large one may lie lower there. Relaxations ran to 0.015 eV/Å, looser than the program's default, on 4 k-points with a Gaussian smearing of 0.25 eV. Each energy is a single point on 25 k-points, at a smearing of 0.15 eV, with a search for lower electronic states, extrapolated to no smearing. In those the program solves a few k-points and interpolates to the rest, which isn't its default, and the search's trials take a coarser mesh. The other cells' meshes are about as dense. The other methods are such single points on r²SCAN's lowest structures, scaled to their own volume of Cu: PBEsol (360 eV, lengths × 0.9964) and RPBE (360 eV, lengths × 1.0269). Neighbours are an element's atoms up to 1.25 times as far as its nearest. A segregation energy is a form's energy less that of the guest's lowest form in the perfect crystal, so a negative one means that the boundary binds it. Whether the guest would dissolve or precipitate isn't tested.", "known_errors": "In our tests on 14 cases in metals, twice the area moved the lowest segregation energy by 0.04 eV on average (6% of the mean size, and at most 0.20 eV), and the change in the work of separation by 0.05 eV on average (5% of the mean size, and at most 0.39 eV). Harder searches on other potentials found a form over 0.05 eV lower, in the bulk or at the boundary, in none of 40 random cases, and on the faces in 1 of 40.", "lab_check": "This sort missed its lab check, of segregation energies in metals. Differences between guests' enthalpies in one metal were off by 0.43 eV, or 139% of their measured size. The median of three of our higher-energy boundaries stood for a polycrystal. Ours is the lowest site's energy at 0 K, while a measurement is made hot, and averages over many sites.", "clean_boundary": {"method": "r²SCAN", "crystal": "fcc", "sigma": 13, "disorientation_deg": 27.8, "energy_J_m2": 0.94, "excess_volume_A": 0.28, "work_of_separation_J_m2": 2.81, "roomiest_hole_radius_A": 1.92, "roomiest_hole_radius_in_the_bulk_A": 1.79, "repeat_in_coincidence_cells": 1, "found_by": "A search of 692 trials on interatomic potentials, ranked by the learned PET-MAD, varied the grains' slide, the boundary's number of atoms and its repeat, at the crystal's composition. r²SCAN relaxed the lowest candidates, and this is the lowest of those that ended soundly, or the simplest that ties with it. Another form lies within 3% of its energy."}, "in_the_perfect_crystal": [{"form": "in place of Cu", "r²SCAN": {"site_without_the_guest": {"neighbours": "12 Cu at a mean 2.53 Å", "Voronoi_volume_A3": 11.4}, "guest_to_neighbours_A": {"Cu": [2.57, 2.57, 2.57, 2.57, 2.57, 2.57, 2.57, 2.57, 2.57, 2.57, 2.57, 2.57]}, "guest_Voronoi_volume_A3": 12.0, "largest_move_of_the_host_A": 0.04, "guest_Bader_charge_e": 1.39, "guest_Hirshfeld_moment_muB": 0.0}, "PBEsol": {"guest_Hirshfeld_moment_muB": 0.0}, "RPBE": {"guest_Hirshfeld_moment_muB": 0.0}}], "at_the_boundary": [{"form": "in place of Cu, on the plane (the roomiest site)", "such_places_per_nm2": 3.07, "r²SCAN": {"site_without_the_guest": {"neighbours": "13 Cu at a mean 2.74 Å", "Voronoi_volume_A3": 13.7}, "guest_to_neighbours_A": {"Cu": [2.55, 2.58, 2.62, 2.62, 2.66, 2.67, 2.67, 2.69, 2.69, 3.08, 3.09, 3.09, 3.1, 3.18]}, "guest_Voronoi_volume_A3": 14.3, "largest_move_of_the_host_A": 0.12, "guest_Bader_charge_e": 1.43, "guest_Hirshfeld_moment_muB": 0.0, "segregation_energy_eV": -0.64}, "PBEsol": {"guest_Hirshfeld_moment_muB": 0.0}, "RPBE": {"guest_Hirshfeld_moment_muB": 0.0}}, {"form": "in place of Cu, on the plane", "such_places_per_nm2": 3.07, "r²SCAN": {"site_without_the_guest": {"neighbours": "13 Cu at a mean 2.66 Å", "Voronoi_volume_A3": 12.8}, "guest_to_neighbours_A": {"Cu": [2.5, 2.55, 2.61, 2.62, 2.69, 2.69, 2.69, 2.7, 2.71, 2.82, 2.82, 2.83, 2.83]}, "guest_Voronoi_volume_A3": 13.5, "largest_move_of_the_host_A": 0.17, "guest_Bader_charge_e": 1.41, "guest_Hirshfeld_moment_muB": 0.0, "segregation_energy_eV": -0.46}}, {"form": "in place of Cu, 1.6 Å from the plane", "such_places_per_nm2": 6.14, "r²SCAN": {"site_without_the_guest": {"neighbours": "11 Cu at a mean 2.56 Å", "Voronoi_volume_A3": 12.3}, "guest_off_that_site_A": 0.31, "guest_to_neighbours_A": {"Cu": [2.49, 2.56, 2.59, 2.63, 2.66, 2.7, 2.72, 2.73, 2.73, 2.8, 2.89, 2.94, 2.94]}, "guest_Voronoi_volume_A3": 13.8, "largest_move_of_the_host_A": 0.46, "guest_Bader_charge_e": 1.41, "guest_Hirshfeld_moment_muB": 0.0, "segregation_energy_eV": -0.42}}, {"form": "on a site of Cu, whose atom it has pushed into a hole, 1.6 Å from the plane", "such_places_per_nm2": 6.14, "r²SCAN": {"site_without_the_guest": {"neighbours": "11 Cu at a mean 2.56 Å", "Voronoi_volume_A3": 12.3}, "guest_to_neighbours_A": {"Cu": [2.53, 2.54, 2.55, 2.61, 2.62, 2.63, 2.64, 2.66, 2.83, 2.88, 2.91, 2.96, 3.04]}, "guest_Voronoi_volume_A3": 13.8, "largest_move_of_the_host_but_for_the_pushed_atom_A": 1.1, "guest_Bader_charge_e": 1.42, "guest_Hirshfeld_moment_muB": 0.0, "segregation_energy_eV": -0.28}}, {"form": "in place of Cu, 3.1 Å from the plane", "such_places_per_nm2": 6.14, "r²SCAN": {"site_without_the_guest": {"neighbours": "11 Cu at a mean 2.53 Å", "Voronoi_volume_A3": 11.9}, "guest_to_neighbours_A": {"Cu": [2.51, 2.53, 2.54, 2.54, 2.6, 2.61, 2.62, 2.63, 2.68, 2.73, 2.74, 2.94]}, "guest_Voronoi_volume_A3": 13.0, "largest_move_of_the_host_A": 0.2, "guest_Bader_charge_e": 1.4, "guest_Hirshfeld_moment_muB": 0.0, "segregation_energy_eV": -0.24}}, {"form": "in place of Cu, 2.4 Å from the plane", "such_places_per_nm2": 6.14, "r²SCAN": {"site_without_the_guest": {"neighbours": "11 Cu at a mean 2.53 Å", "Voronoi_volume_A3": 11.9}, "guest_to_neighbours_A": {"Cu": [2.5, 2.52, 2.53, 2.55, 2.6, 2.63, 2.64, 2.65, 2.65, 2.65, 2.65, 2.97, 2.98]}, "guest_Voronoi_volume_A3": 12.7, "largest_move_of_the_host_A": 0.15, "guest_Bader_charge_e": 1.4, "guest_Hirshfeld_moment_muB": 0.0, "segregation_energy_eV": -0.21}}, {"form": "in place of Cu, 3.5 Å from the plane (the tightest site)", "such_places_per_nm2": 6.14, "r²SCAN": {"site_without_the_guest": {"neighbours": "12 Cu at a mean 2.52 Å", "Voronoi_volume_A3": 11.3}, "guest_to_neighbours_A": {"Cu": [2.48, 2.54, 2.55, 2.55, 2.55, 2.55, 2.56, 2.57, 2.58, 2.6, 2.63, 2.65]}, "guest_Voronoi_volume_A3": 12.0, "largest_move_of_the_host_A": 0.09, "guest_Bader_charge_e": 1.38, "guest_Hirshfeld_moment_muB": 0.0, "segregation_energy_eV": -0.01}}], "lowest_form": {"segregation_energy_eV": {"r²SCAN": -0.64, "PBEsol": -0.64, "RPBE": -0.49}, "agreement": "The methods agree on the sign. In r²SCAN, PBEsol and RPBE the boundary binds the guest. They span 0.15 eV, or 23% of the largest."}, "cohesion": {"method": "The cell is parted at the weakest cut that was found for the clean boundary (others may be as weak) by 13 Å of vacuum, with a dipole correction, and relaxed. The change in the work of separation is the guest's energy on the faces less that in its lowest form at the boundary (Rice and Wang's measure), so a positive one strengthens it and a negative one embrittles it. This is ideal brittle parting, with no plasticity, and it matters only as far as the guest gathers there. r²SCAN relaxed 4 of the potential's forms on the faces.", "lab_check": "This sort passed its lab check, of the sign of a guest's effect on cohesion in metals. Most of those measurements are loose, and the size of the change is unchecked.", "with_the_guest_in_its_lowest_form_on_or_just_under_either_face": {"form": "in place of Cu, 2.2 Å beneath the outermost plane of a face", "r²SCAN": {"site_without_the_guest": {"neighbours": "12 Cu at a mean 2.52 Å", "Voronoi_volume_A3": 11.3}, "guest_to_neighbours_A": {"Cu": [2.41, 2.55, 2.56, 2.57, 2.57, 2.58, 2.58, 2.59, 2.6, 2.6, 2.61, 2.62]}, "guest_Voronoi_volume_A3": 12.0, "largest_move_of_the_host_A": 0.15, "guest_Bader_charge_e": 1.39, "guest_Hirshfeld_moment_muB": 0.0, "change_in_work_function_eV": -0.07, "segregation_energy_eV": -0.36}, "PBEsol": {"guest_Hirshfeld_moment_muB": 0.0}, "RPBE": {"guest_Hirshfeld_moment_muB": 0.0}, "change_in_work_of_separation_eV_per_guest": {"r²SCAN": 0.28, "PBEsol": 0.29, "RPBE": 0.16}, "at_this_coverage": {"r²SCAN": {"J_m2": 0.05, "percent_of_the_clean_work": 1.6}}, "agreement": "The methods agree on the sign. In r²SCAN, PBEsol and RPBE it raises the work of separation of the boundary. They span 0.13 eV, or 45% of the largest."}, "with_the_guest_left_where_that_cut_finds_it": {"form": "in place of Cu, 0.7 Å beneath the outermost plane of a face, though open to the vacuum", "r²SCAN": {"site_without_the_guest": {"neighbours": "9 Cu at a mean 2.51 Å"}, "guest_to_neighbours_A": {"Cu": [2.54, 2.55, 2.55, 2.57, 2.58, 2.61, 2.71, 2.72, 2.74]}, "largest_move_of_the_host_A": 0.08, "guest_Bader_charge_e": 1.3, "guest_Hirshfeld_moment_muB": 0.92, "change_in_work_function_eV": -0.05, "segregation_energy_eV": 0.09}, "PBEsol": {"guest_Hirshfeld_moment_muB": 0.0}, "RPBE": {"guest_Hirshfeld_moment_muB": 0.7}, "change_in_work_of_separation_eV_per_guest": {"r²SCAN": 0.73, "PBEsol": 0.79, "RPBE": 0.77}, "at_this_coverage": {"r²SCAN": {"J_m2": 0.12, "percent_of_the_clean_work": 4.3}}, "agreement": "The methods agree on the sign. In r²SCAN, PBEsol and RPBE it raises the work of this parting, which isn't the easiest. They span 0.06 eV, or 8% of the largest."}}, "structure": {"about": "The lowest form at the boundary, relaxed in r²SCAN, in Å, from the guest outwards. The boundary is normal to z.", "cell": [[8.258, 5.263, 0.0], [-2.064, 10.526, 0.0], [0.0, 0.0, 24.396]], "atoms": "Ti 0.00 0.00 0.00; Cu -2.30 -1.10 0.00; Cu -0.24 -2.57 -0.01; Cu -0.26 2.23 1.34; Cu -0.26 2.23 -1.35; Cu 1.91 0.88 1.64; Cu -2.28 1.38 -0.01; Cu 1.91 0.88 -1.65; Cu 1.85 -1.56 1.17; Cu 1.86 -1.55 -1.17; Cu -0.26 -1.95 2.37; Cu -0.25 -1.95 -2.38; Cu -0.17 0.46 3.05; Cu -0.16 0.47 -3.06; Cu -2.26 -0.48 -2.19; Cu -2.26 -0.48 2.19; Cu 1.82 2.73 0.00; Cu -2.30 1.88 2.75; Cu -2.29 1.88 -2.76; Cu 1.84 -0.93 3.52; Cu 1.85 -0.93 -3.52; Cu -2.32 -3.09 -1.34; Cu -2.32 -3.10 1.33; Cu 3.99 -1.05 0.00; Cu 3.93 1.38 -0.01; Cu -0.17 4.24 0.00; Cu 1.88 -3.88 -0.01; Cu 1.79 3.31 2.41; Cu 1.79 3.31 -2.42; Cu 3.92 -0.48 2.21; Cu -2.31 3.72 1.16; Cu -2.31 3.72 -1.17; Cu 3.93 -0.48 -2.21; Cu -4.29 0.86 -1.59; Cu -4.30 0.85 1.57; Cu -0.17 -4.41 1.62; Cu -0.17 -4.41 -1.64; Cu 1.84 -3.39 2.76; Cu 1.85 -3.38 -2.77; Cu -0.23 2.88 3.82; Cu 1.86 1.49 4.16; Cu -0.23 2.88 -3.83; Cu 1.86 1.49 -4.17; Cu -2.28 -2.38 3.80; Cu -2.28 -2.37 -3.81; Cu -0.22 -1.35 4.86; Cu -0.21 -1.35 -4.87; Cu -2.26 0.08 4.55; Cu -2.25 0.08 -4.56; Cu 3.89 -3.10 1.32; Cu 3.90 -3.08 -1.33; Cu -4.35 2.77 0.00; Cu 3.92 1.88 2.78; Cu 3.92 1.89 -2.79; Cu -0.22 4.78 2.22; Cu -0.21 4.79 -2.22; Cu 3.85 3.69 1.17; Cu 3.85 3.70 -1.18; Cu -0.21 -3.78 4.14; Cu -2.01 -5.24 -0.03; Cu -0.21 -3.78 -4.15; Cu -4.34 -0.93 -3.52; Cu -4.35 -0.93 3.51; Cu 2.10 5.27 -0.03; Cu -0.20 1.08 5.57; Cu -0.20 1.08 -5.58; Cu 3.90 -2.39 3.80; Cu 3.90 -2.38 -3.81; Cu -2.29 4.32 3.52; Cu 3.93 0.07 4.57; Cu -2.29 4.32 -3.53; Cu 3.93 0.08 -4.57; Cu -2.24 -4.81 -3.10; Cu -2.24 -4.81 3.09; Cu -4.34 1.48 4.13; Cu -4.33 1.48 -4.14; Cu 1.84 -2.77 5.21; Cu 1.85 -2.77 -5.22; Cu -2.29 2.49 5.22; Cu -2.28 2.49 -5.22; Cu 1.86 -0.33 5.94; Cu 1.86 -0.33 -5.94; Cu 1.84 3.91 4.87; Cu 1.85 3.92 -4.88; Cu 1.89 5.72 3.07; Cu 1.90 5.72 -3.08; Cu -2.27 -1.77 6.26; Cu -2.27 -1.76 -6.27; Cu 3.91 2.50 5.22; Cu 3.92 2.50 -5.23; Cu -0.20 5.34 4.57; Cu -0.19 5.34 -4.58; Cu -0.21 3.49 6.27; Cu -0.21 3.50 -6.28; Cu 1.85 2.09 6.64; Cu 1.85 2.10 -6.64; Cu -2.26 -4.18 5.57; Cu -2.26 -4.18 -5.58; Cu -0.22 -3.17 6.63; Cu -4.33 -0.33 5.93; Cu -0.21 -3.17 -6.64; Cu -4.33 -0.32 -5.94; Cu -2.26 0.67 6.98; Cu -0.19 -0.74 7.33; Cu -2.26 0.68 -6.99; Cu -0.19 -0.74 -7.34; Cu 3.92 -1.77 6.26; Cu 3.92 -1.76 -6.27; Cu -2.33 -7.21 -2.40; Cu -2.34 -7.22 2.39; Cu 3.93 0.68 6.99; Cu 3.94 0.68 -6.99; Cu 1.85 -2.17 7.63; Cu 1.85 -2.17 -7.64; Cu -0.21 -5.59 5.94; Cu -0.20 -5.59 -5.95; Cu -4.35 2.09 6.63; Cu -4.34 2.09 -6.64; Cu -0.21 1.68 8.06; Cu -0.20 1.69 -8.07; Cu -2.28 -6.62 -4.87; Cu -2.29 -6.62 4.87; Cu -2.29 3.09 7.63; Cu -2.28 3.09 -7.64; Cu 1.87 -4.59 6.98; Cu 1.87 -4.58 -6.99; Cu 1.88 0.29 8.39; Cu 1.88 0.29 -8.40; Cu 1.87 6.34 5.57; Cu 1.87 6.35 -5.58; Cu 1.87 4.52 7.33; Cu 1.87 4.53 -7.34; Cu -2.25 -1.16 8.68; Cu -2.25 -1.16 -8.69; Cu -2.27 -3.58 8.06; Cu -2.27 -3.58 -8.07; Cu 3.91 3.09 7.63; Cu 3.91 3.09 -7.64; Cu -4.31 0.29 8.39; Cu -4.31 0.30 -8.40; Cu -0.24 -2.55 9.13; Cu -0.24 -2.55 -9.13; Cu 3.94 -1.16 8.68; Cu -0.19 4.10 8.68; Cu 3.94 -1.16 -8.69; Cu -0.19 4.11 -8.69; Cu 1.82 2.71 9.13; Cu 1.83 2.72 -9.14; Cu -2.26 -6.00 7.33; Cu -2.26 -6.00 -7.34; Cu -0.19 -4.97 8.39; Cu -0.19 -4.97 -8.40; Cu -2.26 1.29 9.44; Cu -2.26 1.29 -9.45; Cu -0.15 -0.15 9.81; Cu -0.15 -0.14 -9.81; Cu 1.86 -1.61 9.98; Cu 1.86 -1.60 -9.99; Cu 3.94 1.29 9.44; Cu 3.94 1.29 -9.45; Cu 1.87 -3.97 9.44; Cu 1.87 -3.97 -9.45; Cu -4.37 2.71 9.13; Cu -4.37 2.71 -9.13; Cu 1.86 6.95 8.06; Cu 1.86 6.95 -8.07; Cu -0.25 2.30 10.60; Cu -0.25 2.30 -10.61; Cu -2.27 3.66 9.98; Cu -2.27 3.66 -9.99; Cu 1.88 0.99 10.87; Cu 1.88 0.99 -10.88; Cu 1.91 5.12 9.80; Cu 1.91 5.12 -9.81; Cu -2.32 -2.96 10.60; Cu -2.32 -2.96 -10.61; Cu -2.26 -0.54 11.03; Cu -2.26 -0.54 -11.03; Cu 3.92 3.66 9.98; Cu 3.93 3.66 -9.99; Cu -2.22 -5.41 9.80; Cu -2.22 -5.41 -9.81; Cu 3.88 -2.96 10.60; Cu 3.88 -2.96 -10.61; Cu -0.18 -4.28 10.87; Cu -0.18 -4.28 -10.88; Cu 3.94 -0.54 11.03; Cu 3.94 -0.54 -11.03; Cu -4.31 0.99 10.87; Cu -4.31 0.99 -10.88; Cu -0.19 4.72 11.03; Cu -0.19 4.72 -11.03; Cu -0.22 0.41 12.19; Cu 1.78 -1.04 12.19; Cu -0.47 -2.11 12.19; Cu -2.30 1.79 12.19; Cu 1.59 3.15 12.19; Cu 1.83 -3.47 12.19; Cu 3.89 1.80 12.19; Cu -4.42 -1.04 12.19; Cu -2.35 4.22 12.19; Cu -2.28 -4.85 12.19; Cu 1.85 5.68 12.19; Cu -2.54 -7.37 12.19"}, "run_times": ["relaxations with the learned potential PET-MAD, which propose the guest's sites, 3 runs (108 to 204 atoms): 96 to 469 s each on 16 vCPUs (AMD EPYC, Intel Xeon).", "r²SCAN relaxation, 4 runs (108 to 109 atoms): 95 to 452 s each on 8 vCPUs (AMD EPYC).", "r²SCAN single point, with a search for lower electronic states, in the DFT code, 2 runs (108 atoms): 354 to 633 s each on 16 vCPUs (AMD EPYC).", "PBEsol stresses of the perfect crystal, for its lattice, in the DFT code (1 atoms): 4 s on 16 vCPUs (AMD EPYC).", "PBEsol single point, with a search for lower electronic states, in the DFT code, 2 runs (108 atoms): 319 to 601 s each on 8 vCPUs (AMD EPYC).", "RPBE stresses of the perfect crystal, for its lattice, in the DFT code (1 atoms): 5 s on 16 vCPUs (AMD EPYC).", "RPBE single point, with a search for lower electronic states, in the DFT code, 2 runs (108 atoms): 466 to 1,300 s each on 8 vCPUs (AMD EPYC).", "r²SCAN relaxation, 9 runs (204 to 205 atoms): 140 to 3,557 s each on 16 vCPUs (AMD EPYC, Intel Xeon).", "r²SCAN relaxation, in which at least one calculation stopped for want of memory: 1,310 s on 16 vCPUs (Intel Xeon).", "r²SCAN relaxation (204 atoms): 775 s on 32 vCPUs (Intel Xeon).", "r²SCAN single point, with a search for lower electronic states, in the DFT code (204 atoms): 604 s on 32 vCPUs (AMD EPYC).", "r²SCAN relaxation, 7 runs (204 atoms): 13 to 45 s each on one H100.", "r²SCAN single point, with a search for lower electronic states, in the DFT code, 10 runs (204 to 205 atoms): 45 to 74 s each on one H100.", "PBEsol single point, with a search for lower electronic states, in the DFT code (204 atoms): 797 s on 16 vCPUs (Intel Xeon).", "PBEsol single point, with a search for lower electronic states, in the DFT code, 2 runs (204 atoms): 27 to 35 s each on one H200.", "RPBE single point, with a search for lower electronic states, in the DFT code (204 atoms): 2,139 s on 16 vCPUs (Intel Xeon).", "RPBE single point, with a search for lower electronic states, in the DFT code, 2 runs (204 atoms): 30 to 37 s each on one H200.", "r²SCAN single point, with a search for lower electronic states, in the DFT code (204 atoms): 66 s on one H200.", "PBEsol single point, with a search for lower electronic states, in the DFT code, 2 runs (204 atoms): 46 to 48 s each on one H100.", "RPBE single point, with a search for lower electronic states, in the DFT code, 2 runs (204 atoms): 52 to 54 s each on one H100."]}